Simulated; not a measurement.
{"property": "structure and energy of a dislocation's core", "host": "AlP", "host_structure": "zinc-blende", "dislocation": "30° Shockley partial", "burgers_vector": "1/6⟨112⟩, 2.24 Å long", "line": "⟨110⟩", "glide_plane": "{111}", "form": "P core: another bonding, which relaxed from the start 'shuffle set, without the glide set's core column'; Al core: shuffle set, without the glide set's core column", "series": "The 30° Shockley partial by host and by form, and the dislocations of AlP.", "cell": "A periodic cell of 284 atoms, 7.7 Å long along the line, has two straight dislocations of opposite sign, joined by a ribbon of intrinsic stacking fault. Each lies 17 Å from the nearest other, and the cell was strained to cancel its mean stress, except along the line. The two cores are chemically unlike, and can carry opposite charges, which shifts each one's electrostatic potential.", "method": "Plane-wave PAW DFT, at 0 K, with no vibrations or spin–orbit coupling. Every run has a cutoff of 330 eV (the middle of its fade, and below the program's default for many elements) and Gaussian smearing of 0.01 eV. r²SCAN relaxed the structures, at its own lattice. The values in HSE06 and a dielectric-dependent r²SCAN hybrid (13.6% exact exchange, which is 1/ε∞ in r²SCAN) are single points on those. Each supercell's energy follows the DFT code's search for lower electronic states, magnetic ones included. Forces are under 0.005 eV/Å on a 1×1×2 k-mesh that is shifted by a quarter step. The final energies and bands are on Γ-centred meshes, of 1×1×6 in r²SCAN, and 1×1×4 in HSE06 and the dielectric-dependent r²SCAN hybrid.", "search": "Classical potentials, fitted to other crystals of this sort or to this one, relaxed 693 starts from elasticity, some after heating. DFT relaxed 3 of their low or well-known forms. The learned potential PET-MAD then relaxed 320 random leaps from the lowest, and DFT relaxed 2 of its other forms. Only neutral, stoichiometric cells of this period were tried.", "definition": "Energies are for each Å of one dislocation, as the mean of the two. The excess is over the same atoms in the perfect crystal, and depends on this cell. The core's energy is that less the array's anisotropic elastic energy and the fault's, such that a lone dipole of width d along x has 2 E_core + 2 K ln(d/b) + γd. So it depends on the choice of b as the core's radius. The excess volume is the cell's over the crystal's for the same atoms, at the crystal's length along the line. Forms are compared by the core's energy, with r²SCAN's elastic and fault energies in every method.", "known_errors": "This kind of calculation missed its check against measurements. Only 4 of 11 HSE06 level depths were within a factor of 1.5 (median error 61%), and those of partials in CdTe, ZnSe and GaN, which charge each other in these cells, were 680–850% too deep. r²SCAN matched 9 of 11 imaged forms, no better than guessing, missing AlN's edge and GaN's mixed core. Two spacings in CdTe were 1% and 11% too wide. Energies and bond lengths are unchecked. For the lowest forms of 12 partials and Lomer dislocations, a cell with 1.8 times the atoms changed the core's energy by 0.005 eV/Å (2%) on average, and the array's HSE06 gap by 0.05 eV (5%). Split and metallic cores can change several times as much. In 19 random cases, twice as many leaps from another seed found a lower form twice, by up to 0.015 eV/Å (4%), and once missed the first search's, by 0.07 eV/Å (12%). In 58 tests of r²SCAN, PBEsol and RPBE on small cells, these settings gave forces within 0.5% of those at 600 eV with the default cores.", "excess_energy_eV_per_ang": {"r²SCAN": 0.912, "HSE06": 0.9, "dielectric-dependent r²SCAN hybrid": 0.938}, "agreement": "They span 0.038 eV/Å, or 4% of their mean size.", "in_r²SCAN": {"core_energy_eV_per_ang": 0.665, "elastic_energy_eV_per_ang": 0.232, "prefactor_K_eV_per_ang": 0.134, "fault_energy_mJ_per_m2": 22, "excess_volume_ang3_per_ang": 0.5, "crystal": {"lattice_ang": {"a": 5.478}, "stiffness_GPa": {"C11": 137, "C12": 67, "C44": 67}}}, "forms": {"energy_over_r²SCAN's_lowest_form_eV_per_ang": {"glide set, with its core atoms paired along the line": {"r²SCAN": 0.0, "HSE06": 0.0, "dielectric-dependent r²SCAN hybrid": 0.0}, "P core: another bonding, which relaxed from the start 'shuffle set, without the glide set's core column'; Al core: shuffle set, without the glide set's core column": {"r²SCAN": 0.454, "HSE06": 0.454, "dielectric-dependent r²SCAN hybrid": 0.466}}, "agreement": "No method puts another form more than 0.005 eV/Å below r²SCAN's lowest.", "caution": "Some of these results are doubtful; see the notes after them.", "starts_that_gave_no_form_of_their_own": {"glide set, unreconstructed": "It became like the form: glide set, with its core atoms paired along the line."}, "notes_on_the_results": {"caution": ["The forms' two cores ended from 19 to 23 Å apart along x. The elastic term makes up for that only roughly: one 60° core of Si differed by 0.06 eV/Å (18%) between 17 and 21 Å."]}}, "Kohn_Sham_levels": {"about": "In eV above the perfect crystal's valence edge, as the potential at the atoms farthest from the cores places it, and at the mesh's k-points. Each lowest_empty_level includes any fall that r²SCAN finds on a mesh with 3×3 points across the line, which catches valleys away from Γ. They include the shifts from the array's strain and its fault. Where has_gap is false, bands overlap or are partly filled. bands has up to four filled and four empty ones that reach into the gap (in a magnetic cell each is one spin's), each as its lowest and highest level, its filling, and at its end nearest mid-gap its shares within 2.3 bonds of the P core and the Al core (where an even spread gives 0.11).", "r²SCAN": {"crystal's_gap": 1.92, "highest_filled_level": 0.6, "lowest_empty_level": 1.62, "has_gap": true}, "HSE06": {"crystal's_gap": 2.28, "highest_filled_level": 0.6, "lowest_empty_level": 2.03, "has_gap": true, "bands": [[0.04, 0.12, 1.0, 0.44, 0.02], [0.11, 0.46, 1.0, 0.92, 0.0], [0.49, 0.56, 1.0, 0.87, 0.0], [0.56, 0.6, 1.0, 0.83, 0.0], [2.04, 2.38, 0.0, 0.07, 0.72], [2.1, 2.38, 0.0, 0.7, 0.08]]}, "dielectric-dependent r²SCAN hybrid": {"crystal's_gap": 2.58, "highest_filled_level": 0.62, "lowest_empty_level": 2.28, "has_gap": true}}, "structure_in_r²SCAN": {"about": "z is along the line, and y normal to {111}. The atoms nearest to a core are given as element, x, y and z in Å from its middle, and Löwdin charge in e (less the cell's mean). Atoms count as bonded within 1.2 times the crystal's bond, and like ones that share no unlike neighbour within 1.22 times their covalent radii's sum and 1.4 bonds (1.5 if both lack a neighbour). A core is named after the element of most of its oddly bonded atoms.", "cell_ang": [[20.4, -18.82, 1.06], [19.69, 18.82, -1.17], [0.0, 0.0, 7.75]], "P core": {"period_ang": 3.87, "in_7.75_ang_of_line": {"rings_of_3_4_5_or_7_atoms": {"5": 4}, "atoms_without_their_four_usual_neighbours": {"P bonded to 3 Al": 2, "P bonded to 3 Al and 1 P": 4}}, "shortest_and_longest_bonds_ang": {"Al–P": [2.29, 2.61], "P–P": [2.33, 2.33]}, "least_and_greatest_bond_angle_deg": [94, 142], "least_and_greatest_Voronoi_volume_percent_over_the_crystal's": [-5.1, 15.8], "electron's_potential_energy_around_it_over_the_far_atoms'_eV": 0.1, "atoms": ["P -1.01 -0.83 6.00 -0.51", "P -1.01 -0.83 2.13 -0.51", "P 1.26 1.62 1.27 -0.14", "P 1.26 1.62 5.14 -0.14", "Al -2.22 -0.30 4.03 0.36", "Al -2.22 -0.30 0.16 0.36", "Al 0.00 2.38 7.14 0.40", "Al 0.00 2.38 3.27 0.40", "P 2.50 -0.34 1.11 -0.17", "P 2.51 -0.34 4.99 -0.17", "P -2.30 2.07 7.57 -0.40", "P -2.30 2.07 3.70 -0.40", "Al -1.03 -3.11 2.33 0.37", "Al -1.03 -3.11 6.21 0.37", "Al 2.26 -2.92 0.77 0.41", "Al 2.26 -2.92 4.64 0.41", "Al 3.88 0.11 6.92 0.37", "Al 3.88 0.11 3.04 0.37", "P 0.14 -3.91 4.32 -0.39", "P 0.14 -3.91 0.44 -0.39", "Al 3.18 3.06 1.21 0.37", "Al 3.18 3.06 5.08 0.37", "Al -3.40 2.87 1.76 0.39", "Al -3.40 2.87 5.63 0.39"]}, "Al core": {"period_ang": 3.87, "in_7.75_ang_of_line": {"rings_of_3_4_5_or_7_atoms": {}, "atoms_without_their_four_usual_neighbours": {"Al bonded to 3 P": 6}}, "shortest_and_longest_bonds_ang": {"Al–P": [2.33, 2.44]}, "least_and_greatest_bond_angle_deg": [97, 120], "least_and_greatest_Voronoi_volume_percent_over_the_crystal's": [-3.6, 17.6], "electron's_potential_energy_around_it_over_the_far_atoms'_eV": -0.1, "atoms": ["Al 1.27 0.60 0.05 0.32", "Al 1.27 0.60 3.92 0.32", "Al -2.03 0.48 4.63 0.25", "Al -2.03 0.48 0.76 0.25", "Al -0.52 -2.16 4.37 0.27", "Al -0.52 -2.16 0.49 0.27", "P 2.48 -0.07 5.87 -0.37", "P 2.48 -0.07 1.99 -0.37", "P 0.51 -3.07 2.41 -0.36", "P 0.51 -3.07 6.28 -0.36", "P 1.29 2.97 7.38 -0.37", "P 1.29 2.97 3.50 -0.37", "P -3.31 -0.14 6.56 -0.38", "P -3.31 -0.14 2.69 -0.38", "P -1.99 2.89 5.03 -0.38", "P -1.99 2.89 1.16 -0.38", "Al 2.74 -2.41 2.18 0.38", "Al 2.74 -2.41 6.06 0.38", "Al 0.19 3.81 5.38 0.38", "Al 0.19 3.81 1.50 0.38", "P -2.63 -3.24 0.64 -0.37", "P -2.63 -3.24 4.51 -0.37", "Al -3.70 -2.47 6.47 0.39", "Al -3.70 -2.47 2.59 0.39"]}}, "run_times": ["r²SCAN relaxations of a clean dipole's atoms and cell, in the DFT code, 4 runs (284 to 288 atoms): 433 to 570 s each on 16 vCPUs (AMD EPYC).", "r²SCAN band edges of a clean dipole, in the DFT code, 2 runs (284 atoms): 30 to 44 s each on 16 vCPUs (AMD EPYC).", "r²SCAN band edges of a clean dipole, in the DFT code (284 atoms): 20 s on one H200.", "r²SCAN single point of a clean dipole, with a search for lower electronic states, in the DFT code (284 atoms): 223 s on 16 vCPUs (AMD EPYC).", "HSE06 single point of a clean dipole, with a search for lower electronic states, in the DFT code (284 atoms): 29 s on one H200.", "dielectric-dependent r²SCAN hybrid single point of a clean dipole, with a search for lower electronic states, in the DFT code (284 atoms): 38 s on one H200.", "r²SCAN relaxations of the stacking fault alone, in the DFT code (12 atoms): 36 s on 8 vCPUs (AMD EPYC).", "a search for other forms of the cores, with the learned potential PET-MAD, 2 runs (284 to 288 atoms): 354 to 834 s each on 16 vCPUs (AMD EPYC, Intel Xeon).", "r²SCAN single point of the perfect supercell, with a search for lower electronic states, in the DFT code (288 atoms): 145 s on 16 vCPUs (AMD EPYC).", "HSE06 single point of the perfect supercell, with a search for lower electronic states, in the DFT code (288 atoms): 24 s on one H200.", "dielectric-dependent r²SCAN hybrid single point of the perfect supercell, with a search for lower electronic states, in the DFT code (288 atoms): 34 s on one H200."]}